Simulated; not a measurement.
{"material": "I4₁md TaAs(001) on F-43m CdS(110)", "family": "metals on semiconductors and insulators", "design": {"substrate": "CdS F-43m", "film": "TaAs", "fit": 1}, "method": "One abrupt interface between two stoichiometric slabs in vacuum, at 0 K, with the film strained to the substrate. The bulk runs that line the slabs up are on that build too, but HSE06's edges are from an earlier one, and keep the places that they have there against the middle of r²SCAN+rVV10's gap. Indices are on the axes of each space group's standard setting. Each crystal was relaxed beforehand in r²SCAN+rVV10 in VASP. The learned potential PET-MAD ranked its faces and endings, and with D3 chose the arrangement, and but for magnetic metals and some other magnets set the film's thinning and inner displacements and each slab's far face, which DFT holds as they are. On earlier builds of our DFT code (PAW, 480 eV, dipole correction), r²SCAN+rVV10 first relaxed up to 6 Å on each side of the interface, and the same atoms of each slab alone, for up to three pairs of endings. The reported pair is the one that then had the highest work of separation less the cost of its two cuts, which is the potential's less what the bare slabs gain in DFT. The (001) of TaAs is cut with its metal outermost. Wherever its bare slab's outer plane isn't yet wholly of As, the method starts that slab again with its outer bilayer slid and turned over, so that each Ta lies over an atom of As in the next bilayer, and each As over one of Ta. The film is then joined to the substrate again. PET-MAD, with D3, tries 48 placings of the two relaxed slabs as rigid bodies, and r²SCAN+rVV10 relaxes the best. That cell ends 0.08 J/m² above the first, so the first is reported. In the reported joined cell, TaAs's outer plane is still wholly of Ta. The other bare slab is the search's own, and may not be its lowest. Band edges are those of the unstrained bulk crystals in HSE06, plus any spin–orbit shift, lined up by the atoms' potentials in each slab's middle, and followed to the interface along any field there. The spin–orbit shifts of CdS are from r²SCAN in VASP.", "check_against_measurements": {"summary": "The barriers were compared with published measurements on 249 pairs, whatever face was measured and with a pair's two barriers related by its measured gap, and were 0.45 eV off for electrons and 0.53 for holes (root mean square), with the largest misses on wide gaps. Their differences between two substrates under one metal beat predicting none, though for electrons only narrowly without the gaps of over 5 eV, but those between two metals on one substrate didn't: they were 0.44 eV off against 0.38, though 70% of those measured at 0.2 eV or more had the right sign. The works were compared with those of 62 pairs, mostly from liquid drops on ceramics or glass and then raised by 28% (the median by which the solid metals' calculated surface energies exceed their liquids' measured surface tensions), and were 0.76 J/m² too high on average, most of all on nitrides, SiC and diamond, and their differences were worse than predicting none (1.04 against 0.54 J/m²). The dipole is unchecked. Where two metals' barriers were calculated to differ by 0.65 eV or more, the measured difference was typically a third of that, so a ranking of metals is the calculation's, and may not hold in real contacts. The 25 electron barriers that were calculated at 0.6 eV or less, with 1.5 eV or more for holes, were 0.5 eV too low on average. About a fifth of the library was added after this comparison: most of its magnets, ordered alloys and semimetals, every crystal of over 24 atoms, and those with Pr, Nd or a noble gas. Eleven electron barriers with those metals, seven of them Cr's, were then 0.77 eV off, or 0.43 without Cr on BN, which was 2.2 eV too low. Three more were stopped unfinished.", "properties": {"electron barrier": {"bar": "missed, with an error in a change of substrate of 0.63 eV, against a bar of 0.40 and 1.31 for predicting no change", "least_change_taken_as_resolved": "0.65 eV"}, "hole barrier": {"bar": "missed, with an error in a change of substrate of 0.80 eV, against a bar of 0.40 and 1.71 for predicting no change", "least_change_taken_as_resolved": "0.8 eV"}}, "failed": {"a barrier's change between two metals on one substrate": "an error of 0.44 eV, against a bar of 0.40 and 0.38 for predicting no change", "work of separation": "an error in a change of 1.04 J/m², against a bar of 0.45 and 0.54 for predicting no change"}}, "known_limit": "Against measurements of liquid metals on crystals with a gap, this method's works of separation did worse than predicting no change. They are those of ideal, clean faces, and can be many times the measured ones, above all on diamond, SiC and nitrides. Our DFT code often warns that a k-mesh, which is shifted off Γ, lacks the crystal's symmetry. For 107 bulk crystals with that warning, the HSE06 gaps were within 0.1 eV of VASP's. Its effect on the slabs is untested.", "warnings": ["Nothing tests how far the two crystals would react in time, or whether this interface could be grown. Other faces, endings or oxygen contents can give very different values."], "caution": "Some of these results are doubtful; see the notes after them.", "substrate": {"formula": "CdS", "space_group": "F-43m", "lattice_lengths_A": [5.862, 5.862, 5.862], "face": "(110)", "cells_in_the_ending": 1, "outer_planes_before_relaxing": "CdS, CdS at 2.1 Å", "on_the_relaxed_bare_face": "each element's outermost atom lies at a depth of 0.0 Å for S and 0.7 Å for Cd", "hse06_gap_eV": 2.11, "r2scan_rvv10_gap_without_spin_orbit_coupling_eV": 1.51, "spin_orbit_coupling_included": true, "bare_ionisation_energy_eV": 6.69, "bare_electron_affinity_eV": 4.58}, "film": {"formula": "TaAs", "space_group": "I4_1md", "lattice_lengths_A": [3.437, 3.437, 11.67], "face": "(001)", "cells_in_the_ending": 1, "outer_planes_before_relaxing": "Ta, As at 1.0 Å, Ta at 2.9 Å", "on_the_relaxed_bare_face": "each element's outermost atom lies at a depth of 0.0 Å for As and 1.0 Å for Ta", "note": "The lattice lengths are the unstrained crystal's, and the bare levels the strained film's.", "bare_work_function_eV": 4.34}, "fit": "6 cells of TaAs(001) on 3 of CdS(110), with [010] along [1-1-2], in 72.9 Å² and 114 atoms; the film is strained by +4.4% and −1.5% in the plane and −0.9% along its normal", "values": {"electron_barrier_eV": null, "hole_barrier_eV": null, "work_of_separation_J_per_m2": 0.41, "shortest_distance_across_A": null, "interface_dipole_eV": null}, "standard_errors": {"electron_barrier_eV": null, "hole_barrier_eV": null, "interface_dipole_eV": null}, "definitions": {"electron_barrier_eV": "The substrate's conduction edge less the Fermi level.", "hole_barrier_eV": "The Fermi level less the substrate's valence edge.", "work_of_separation_J_per_m2": "The energy to part the interface into two relaxed slabs, with the film still strained.", "shortest_distance_across_A": "The shortest distance between an atom of the substrate and one of the film.", "interface_dipole_eV": "How far joining raises the film's levels against the substrate's, from where a common vacuum level puts them.", "standard_errors": "Rough allowances for tied endings, a field in a slab, charge in r²SCAN's bands or a semimetal's gap on the k-mesh. They aren't statistical, and leave out the method's own error."}, "search": ["the learned potential PET-MAD, with D3's dispersion, relaxed 32 placings, and has a work of separation of 1.84 J/m² for this one, against its own bare slabs", "CdS ends, before relaxing and in one cell of its face, in CdS, CdS at 2.1 Å", "TaAs ends, before relaxing and in one cell of its face, in Ta, As at 1.0 Å, Ta at 2.9 Å"], "other_endings": [], "bonding": null, "structure": {"cell_A": [[4.145, 5.862, 0.0], [-8.29, 5.862, 0.0], [0.0, 0.0, 46.08]], "symbols": "Cd S Cd S Cd S Cd S Cd S Cd S Cd S Cd S Cd S Cd S Cd S Cd S Cd S Cd S Cd S Cd S Cd S Cd S Cd S Cd S Cd S Cd S Cd S Cd S Cd S Cd S Cd S Cd S Cd S Cd S Cd S Cd S Cd S As Ta As Ta As Ta As Ta As Ta As Ta As Ta As Ta As Ta As Ta As Ta As Ta As Ta As Ta As Ta As Ta As Ta As Ta As Ta As Ta As Ta As Ta As Ta As Ta", "substrate_atoms": 66, "positions_from_the_learned_potential_A": [[-4.14, 6.3, 7.38], [-2.06, 7.45, 6.73], [-2.07, 8.83, 8.83], [-4.14, 10.28, 9.0], [-4.14, 5.91, 11.06], [-2.07, 7.37, 10.97], [-2.07, 8.79, 13.07], [-4.15, 10.26, 13.07], [-4.15, 5.86, 15.14], [-2.07, 7.33, 15.14], [-2.07, 8.79, 17.22], [-4.15, 10.26, 17.22], [-4.15, 5.86, 19.29], [-2.07, 7.33, 19.29], [-2.07, 8.79, 21.36], [-4.15, 10.26, 21.36], [-4.13, 5.99, 23.3], [-2.03, 7.39, 23.5], [-2.02, 8.92, 25.52], [-4.26, 10.05, 25.39], [-3.98, 5.63, 27.59], [-2.34, 7.88, 27.86], [0.01, 0.44, 7.38], [-6.21, 7.45, 6.73], [2.08, 2.96, 8.83], [0.01, 4.42, 9.0], [0.0, 0.05, 11.06], [-6.21, 7.37, 10.97], [2.07, 2.93, 13.07], [0.0, 4.4, 13.07], [0.0, 0.0, 15.14], [-6.22, 7.33, 15.14], [2.07, 2.93, 17.22], [0.0, 4.4, 17.22], [0.0, 0.0, 19.29], [-6.22, 7.33, 19.29], [2.07, 2.93, 21.36], [0.0, 4.4, 21.36], [4.1, 5.8, 23.44], [-6.28, 7.29, 23.45], [-6.32, 8.54, 25.64], [0.16, 4.45, 25.31], [3.55, 5.12, 27.65], [-6.94, 7.08, 27.78], [0.01, 6.3, 7.38], [-2.06, 1.59, 6.73], [-2.07, 2.96, 8.83], [-4.14, 4.42, 9.0], [0.0, 5.91, 11.06], [-2.07, 1.51, 10.97], [-2.07, 2.93, 13.07], [-4.15, 4.4, 13.07], [0.0, 5.86, 15.14], [-2.07, 1.47, 15.14], [-2.07, 2.93, 17.22], [-4.15, 4.4, 17.22], [0.0, 5.86, 19.29], [-2.07, 1.47, 19.29], [-2.07, 2.93, 21.36], [-4.15, 4.4, 21.36], [0.04, 5.97, 23.31], [-2.03, 1.53, 23.5], [-2.01, 3.15, 25.4], [-4.13, 4.52, 25.37], [0.39, 5.49, 27.56], [-1.69, 3.13, 27.96], [-5.02, 9.97, 39.35], [-2.59, 10.46, 38.38], [1.9, 5.09, 36.42], [-3.98, 11.44, 35.48], [2.95, 6.57, 33.51], [-7.06, 7.04, 32.56], [-3.95, 11.42, 30.66], [-5.74, 6.12, 29.81], [-2.25, 8.02, 39.35], [0.17, 8.51, 38.38], [-3.63, 9.0, 36.42], [-1.21, 9.48, 35.48], [-2.59, 10.46, 33.52], [-4.32, 5.09, 32.59], [-1.18, 9.53, 30.61], [-2.89, 4.09, 29.84], [0.51, 6.06, 39.35], [2.93, 6.56, 38.38], [-0.87, 7.04, 36.42], [1.55, 7.53, 35.48], [0.17, 8.51, 33.52], [-1.57, 3.15, 32.57], [1.53, 7.52, 30.65], [-0.16, 2.13, 29.64], [-7.09, 7.04, 39.35], [-4.67, 7.53, 38.38], [-0.18, 2.16, 36.42], [-6.05, 8.51, 35.48], [0.86, 3.61, 33.51], [-5.02, 9.98, 32.57], [-6.03, 8.53, 30.62], [-3.56, 8.94, 29.81], [-4.32, 5.09, 39.35], [-1.9, 5.58, 38.38], [-5.7, 6.06, 36.42], [-3.28, 6.55, 35.48], [-4.65, 7.54, 33.52], [-2.24, 8.03, 32.54], [-3.31, 6.52, 30.68], [-0.94, 7.07, 29.81], [-1.56, 3.13, 39.35], [0.86, 3.62, 38.38], [-2.94, 4.11, 36.42], [-0.52, 4.6, 35.48], [-1.9, 5.59, 33.52], [0.52, 6.06, 32.58], [-0.51, 4.6, 30.66], [1.91, 5.11, 29.91]], "relaxed_positions_A": [[-4.14, 6.3, 7.38], [-2.06, 7.45, 6.73], [-2.07, 8.83, 8.83], [-4.14, 10.28, 9.0], [-4.14, 5.91, 11.06], [-2.07, 7.37, 10.97], [-2.07, 8.79, 13.07], [-4.15, 10.26, 13.07], [-4.15, 5.86, 15.14], [-2.07, 7.33, 15.14], [-2.07, 8.79, 17.22], [-4.15, 10.26, 17.22], [-4.15, 5.86, 19.29], [-2.07, 7.33, 19.29], [-2.07, 8.79, 21.36], [-4.15, 10.26, 21.36], [-4.13, 5.99, 23.33], [-2.03, 7.39, 23.48], [-2.03, 8.93, 25.53], [-4.27, 10.06, 25.38], [-3.87, 5.66, 27.64], [-2.31, 7.96, 27.9], [0.01, 0.44, 7.38], [-6.21, 7.45, 6.73], [2.08, 2.96, 8.83], [0.01, 4.42, 9.0], [0.0, 0.05, 11.06], [-6.21, 7.37, 10.97], [2.07, 2.93, 13.07], [0.0, 4.4, 13.07], [0.0, 0.0, 15.14], [-6.22, 7.33, 15.14], [2.07, 2.93, 17.22], [0.0, 4.4, 17.22], [0.0, 0.0, 19.29], [-6.22, 7.33, 19.29], [2.07, 2.93, 21.36], [0.0, 4.4, 21.36], [4.1, 5.81, 23.46], [-6.28, 7.29, 23.43], [-6.32, 8.53, 25.67], [0.16, 4.45, 25.33], [3.59, 5.2, 27.67], [-6.92, 7.11, 27.81], [0.01, 6.3, 7.38], [-2.06, 1.59, 6.73], [-2.07, 2.96, 8.83], [-4.14, 4.42, 9.0], [0.0, 5.91, 11.06], [-2.07, 1.51, 10.97], [-2.07, 2.93, 13.07], [-4.15, 4.4, 13.07], [0.0, 5.86, 15.14], [-2.07, 1.47, 15.14], [-2.07, 2.93, 17.22], [-4.15, 4.4, 17.22], [0.0, 5.86, 19.29], [-2.07, 1.47, 19.29], [-2.07, 2.93, 21.36], [-4.15, 4.4, 21.36], [0.05, 5.97, 23.33], [-2.02, 1.54, 23.48], [-2.01, 3.17, 25.4], [-4.13, 4.54, 25.4], [0.32, 5.47, 27.6], [-1.76, 3.04, 27.96], [-5.02, 9.96, 39.39], [-2.6, 10.45, 38.42], [1.89, 5.07, 36.46], [-3.98, 11.42, 35.53], [2.94, 6.54, 33.56], [-7.07, 7.03, 32.59], [-3.95, 11.41, 30.69], [-5.76, 6.11, 29.79], [-2.26, 8.0, 39.39], [0.16, 8.49, 38.42], [-3.64, 8.98, 36.46], [-1.22, 9.47, 35.53], [-2.59, 10.45, 33.56], [-4.33, 5.07, 32.61], [-1.18, 9.5, 30.63], [-2.85, 4.07, 29.84], [0.51, 6.05, 39.39], [2.93, 6.54, 38.42], [-0.87, 7.02, 36.46], [1.55, 7.51, 35.53], [0.16, 8.49, 33.56], [-1.57, 3.12, 32.59], [1.52, 7.48, 30.68], [-0.21, 2.08, 29.65], [-7.09, 7.02, 39.39], [-4.67, 7.52, 38.42], [-0.18, 2.14, 36.46], [-6.05, 8.49, 35.53], [0.86, 3.6, 33.56], [-5.02, 9.97, 32.6], [-6.06, 8.51, 30.65], [-3.6, 8.94, 29.79], [-4.33, 5.07, 39.39], [-1.91, 5.56, 38.42], [-5.71, 6.05, 36.46], [-3.29, 6.54, 35.53], [-4.67, 7.53, 33.56], [-2.25, 8.02, 32.57], [-3.33, 6.52, 30.71], [-0.95, 7.02, 29.79], [-1.57, 3.12, 39.39], [0.85, 3.61, 38.42], [-2.94, 4.09, 36.46], [-0.53, 4.58, 35.53], [-1.91, 5.56, 33.56], [0.52, 6.04, 32.61], [-0.48, 4.57, 30.69], [1.94, 5.07, 29.92]], "largest_force_eV_per_A": 0.068}, "notes_on_the_results": {"warnings": ["The Fermi level has reached r²SCAN's own conduction band, whose carriers hold it back, so the barriers are less sure. The edges are read just behind the relaxed atoms.", "TaAs has few states at its Fermi level, which its faces, strain or doping can therefore move, and it's calculated without spin–orbit coupling.", "The joined cell has rearranged, moving an atom of S in CdS by 1.6 Å, and another search could end elsewhere.", "Alone, the slab of TaAs has rearranged, moving an atom of Ta by 2.1 Å. Its bare levels are that slab's, and the work is measured against it.", "The new slab is one more start, and not a search of the face's reconstructions, and the second joined cell is one more placing. A lower joined cell would have a higher work, and could have another line-up and dipole. The comparison with measurements had each search's own bare slabs and joined cell, so it doesn't test a work that is found this way.", "The two joined cells are within 0.15 J/m² of each other, so either may form."], "why_null": "Values of electron_barrier_eV, hole_barrier_eV, shortest_distance_across_A, interface_dipole_eV and bonding that aren't known to be sound are left out."}, "run_times": ["structure search with the learned potential PET-MAD and D3 (114 atoms): 245 s on 16 vCPUs (AMD EPYC).", "r²SCAN+rVV10 potentials and edges of a bulk crystal in our DFT code (2 atoms): 13 s on 16 vCPUs (Intel Xeon).", "HSE06 band edges of a bulk crystal in our DFT code (2 atoms): 7 s on 16 vCPUs (Intel Xeon).", "r²SCAN+rVV10 relaxation of a slab in our DFT code, 3 runs (48 to 114 atoms): 88 to 574 s each on 16 vCPUs (Intel Xeon).", "r²SCAN+rVV10 single point of a slab in our DFT code (114 atoms): 391 s on 60 vCPUs (Intel Xeon).", "r²SCAN+rVV10 single point of a slab in our DFT code, 2 runs (48 to 66 atoms): 158 to 307 s each on 16 vCPUs (Intel Xeon).", "r²SCAN+rVV10 single point of a slab in our DFT code, 2 runs (114 atoms): 219 to 223 s each on 32 vCPUs (AMD EPYC).", "r²SCAN+rVV10 single point of a slab in our DFT code, 3 runs (48 to 66 atoms): 73 to 105 s each on 16 vCPUs (AMD EPYC).", "potentials and band edges of a bulk crystal in our DFT code, in r²SCAN+rVV10 (2 atoms): 8 s on 16 vCPUs (Intel Xeon).", "r²SCAN+rVV10 relaxation of a slab in our DFT code (48 atoms): 153 s on 8 vCPUs (Intel Xeon).", "search of a film's placings with the learned potential PET-MAD and D3 (114 atoms): 63 s on 16 vCPUs (AMD EPYC).", "r²SCAN+rVV10 relaxation of a slab in our DFT code (114 atoms): 203 s on 16 vCPUs (AMD EPYC).", "HSE06 band edges of CdS, at listed points and over the zone, in our DFT code (2 atoms): 10 s on 16 vCPUs (AMD EPYC)."]}